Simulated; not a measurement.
{"material": "P-1 Fe₃Al₂Si₃(001) on I4/mmm Th₂N₂Te(101)", "family": "junctions of semiconductors and insulators", "design": {"substrate": "Th2N2Te", "film": "Fe3Al2Si3", "fit": 1}, "method": "One abrupt interface between two stoichiometric slabs in vacuum, at 0 K, with the film strained to the substrate. Indices are on the axes of each space group's standard setting. Each crystal was relaxed beforehand in r²SCAN+rVV10 in VASP. The learned potential PET-MAD ranked its faces and endings, and with D3 chose the arrangement, and but for magnetic metals and some other magnets set the film's thinning and inner displacements and each slab's far face, which DFT holds as they are. r²SCAN+rVV10 in our DFT code (PAW, 480 eV, dipole correction) relaxed up to 6 Å on each side of the interface, and the same atoms of each slab alone, for up to three pairs of endings. The values are those of the pair with the highest work of separation less the cost of its two cuts, which is the potential's less what the bare slabs gain in DFT. Band edges are those of the unstrained bulk crystals in HSE06, plus any spin–orbit shift from r²SCAN in VASP, lined up by the atoms' potentials in each slab's middle, and followed to the interface along any field there.", "check_against_measurements": {"summary": "The valence offsets were compared with published measurements on 103 pairs, whatever face was measured, and the conduction offsets on 40, many of them derived from measured gaps. They were 0.91 and 0.93 eV off (root mean square). Half of the valence offsets were within 0.38 eV, but 19 missed by over 1 eV, and the worst by 3.9 eV. Sorted afterwards, those with a face that is said to be made neutral by a partly filled plane, or with a warning of a field, did no better than predicting no change, and those with a gap of over 6 eV were about 1.2 eV off. The work and the dipole are unchecked. About a fifth of the library was added after this comparison: most of its magnets, ordered alloys and semimetals, every crystal of over 24 atoms, and those with Pr, Nd or a noble gas.", "properties": {"valence offset": {"bar": "missed, with a mean error in a change of 0.92 eV, against a bar of 0.35 and 1.76 for predicting no change", "least_change_taken_as_resolved": "0.95 eV"}, "conduction offset": {"bar": "missed, with a mean error in a change of 0.70 eV, against a bar of 0.35 and 1.42 for predicting no change", "least_change_taken_as_resolved": "0.95 eV"}}}, "known_limit": "Our DFT code often warns that a k-mesh, which is shifted off Γ, lacks the crystal's symmetry. For 107 bulk crystals with that warning, the HSE06 gaps were within 0.1 eV of VASP's. Its effect on the slabs is untested.", "warnings": ["Nothing tests how far the two crystals would react in time, or whether this interface could be grown. Other faces, endings or oxygen contents can give very different values."], "caution": "Some of these results are doubtful; see the notes after them.", "substrate": {"formula": "Th2N2Te", "space_group": "I4/mmm", "lattice_lengths_A": [4.096, 4.096, 13.086], "face": "(101)", "cells_in_the_ending": 1, "outer_planes_before_relaxing": "Th, N at 0.3 Å, Te at 1.3 Å, N at 2.3 Å", "on_the_relaxed_bare_face": "each element's outermost atom lies at a depth of 0.0 Å for Th, 0.1 Å for N and 1.1 Å for Te", "hse06_gap_eV": 2.05, "r2scan_rvv10_gap_without_spin_orbit_coupling_eV": 1.98, "spin_orbit_coupling_included": true, "bare_ionisation_energy_eV": 3.19, "bare_electron_affinity_eV": 1.14}, "film": {"formula": "Fe3Al2Si3", "space_group": "P-1", "lattice_lengths_A": [4.556, 6.258, 7.379], "face": "(001)", "cells_in_the_ending": 1, "outer_planes_before_relaxing": "Al, Fe at 0.7 Å, Si at 1.1 Å, FeAl at 2.1 Å", "on_the_relaxed_bare_face": "each element's outermost atom lies at a depth of 0.0 Å for Al, 0.6 Å for Fe and 0.9 Å for Si", "note": "The lattice lengths are the unstrained crystal's, and the bare levels the strained film's.", "hse06_gap_eV": 1.0, "r2scan_rvv10_gap_without_spin_orbit_coupling_eV": 0.41, "spin_orbit_coupling_included": false, "bare_ionisation_energy_eV": 4.42, "bare_electron_affinity_eV": 3.42}, "fit": "2 cells of Fe₃Al₂Si₃(001) on 2 of Th₂N₂Te(101), with [110] along [1-1-1], in 56.2 Å² and 178 atoms; the film is strained by +2.8% and −2.5% in the plane and +0.2% along its normal", "values": {"valence_offset_eV": 0.99, "conduction_offset_eV": -0.05, "work_of_separation_J_per_m2": 2.2, "shortest_distance_across_A": 1.91, "interface_dipole_eV": 2.22, "alignment": "between types I and II, as the two conduction edges are nearly level"}, "standard_errors": {}, "definitions": {"valence_offset_eV": "The film's valence edge less the substrate's.", "conduction_offset_eV": "The film's conduction edge less the substrate's.", "work_of_separation_J_per_m2": "The energy to part the interface into two relaxed slabs, with the film still strained.", "shortest_distance_across_A": "The shortest distance between an atom of the substrate and one of the film.", "interface_dipole_eV": "How far joining raises the film's levels against the substrate's, from where a common vacuum level puts them."}, "search": ["the learned potential PET-MAD, with D3's dispersion, relaxed 32 placings, and has a work of separation of 2.50 J/m² for this one", "Th₂N₂Te ends, before relaxing and in one cell of its face, in Th, N at 0.3 Å, Te at 1.3 Å, N at 2.3 Å", "Fe₃Al₂Si₃ ends, before relaxing and in one cell of its face, in Al, Fe at 0.7 Å, Si at 1.1 Å, FeAl at 2.1 Å"], "other_endings": [], "bonding": "shortest distance across 1.91 Å (Al–N, the film's atom first); contacts within 1.17 times their covalent radii and 0.7 Å of both atoms' shortest: Al–N 3.6 per nm² at 1.91–1.93 Å, Fe–N 1.8 per nm² at 2.04 Å, Fe–Th 5.3 per nm² at 2.58–3.21 Å, Fe–Te 1.8 per nm² at 2.67 Å, Si–Th 5.3 per nm² at 3.06–3.33 Å, Al–Th 1.8 per nm² at 3.38 Å", "structure": {"cell_A": [[2.048, 6.856, 0.0], [-8.192, 0.0, 0.0], [0.0, 0.0, 60.48]], "symbols": "Th N Te N Th Th N Te N Th Th N Te N Th Th N Te N Th Th N Te N Th Th N Te N Th Th N Te N Th Th N Te N Th Th N Te N Th Th N Te N Th Al Fe Si Fe Al Si Fe Si Si Fe Si Al Fe Si Fe Al Al Fe Si Fe Al Si Fe Si Si Fe Si Al Fe Si Fe Al Al Fe Si Fe Al Si Fe Si Si Fe Si Al Fe Si Fe Al Al Fe Si Fe Al Si Fe Si Si Fe Si Al Fe Si Fe Al Al Fe Si Fe Al Si Fe Si Si Fe Si Al Fe Si Fe Al Al Fe Si Fe Al Si Fe Si Si Fe Si Al Fe Si Fe Al Al Fe Si Fe Al Si Fe Si Si Fe Si Al Fe Si Fe Al Al Fe Si Fe Al Si Fe Si Si Fe Si Al Fe Si Fe Al", "substrate_atoms": 50, "positions_from_the_learned_potential_A": [[-4.1, 0.3, 7.15], [-2.05, 1.24, 7.23], [-4.09, 4.67, 8.21], [-4.1, 1.0, 9.19], [-2.05, 2.13, 9.42], [-2.05, 6.23, 10.91], [-2.05, 0.52, 11.16], [-4.1, 3.67, 12.13], [-2.05, 6.79, 13.11], [-2.05, 1.03, 13.45], [-2.05, 5.09, 14.73], [-4.1, 6.18, 15.07], [-4.1, 2.45, 16.04], [-2.05, 5.57, 17.02], [-4.1, 6.66, 17.36], [-2.05, 3.87, 18.63], [-4.1, 4.96, 18.98], [-4.1, 1.22, 19.95], [-2.05, 4.38, 20.92], [-4.09, 5.49, 21.21], [-2.07, 2.74, 22.61], [-4.1, 3.88, 22.89], [-4.07, 0.11, 23.77], [-1.96, 3.06, 24.91], [-4.26, 4.74, 25.07], [-0.0, 0.3, 7.15], [-6.15, 1.24, 7.23], [0.0, 4.67, 8.21], [-0.0, 1.0, 9.19], [-6.15, 2.13, 9.42], [-6.15, 6.23, 10.91], [-6.15, 0.52, 11.16], [-0.0, 3.67, 12.13], [-6.14, 6.79, 13.11], [-6.14, 1.03, 13.45], [-6.14, 5.09, 14.73], [-0.0, 6.18, 15.07], [-0.0, 2.45, 16.04], [-6.14, 5.57, 17.02], [0.0, 6.66, 17.36], [-6.14, 3.87, 18.63], [-0.0, 4.96, 18.98], [-0.0, 1.22, 19.95], [-6.14, 4.37, 20.91], [-0.01, 5.47, 21.23], [-6.14, 2.73, 22.56], [0.01, 3.82, 22.88], [-0.01, 0.11, 23.81], [-6.07, 3.19, 24.88], [0.03, 4.45, 25.14], [-6.11, 5.59, 53.33], [-4.63, 3.85, 52.84], [-0.23, 5.11, 52.52], [-6.85, 3.31, 51.79], [-2.74, 4.42, 51.65], [-5.36, 4.9, 50.97], [0.64, 6.03, 50.51], [-0.16, 3.61, 50.25], [-6.51, 2.19, 49.75], [-5.21, 6.63, 49.38], [-4.26, 4.25, 48.88], [1.2, 4.95, 48.42], [-2.85, 5.9, 48.16], [-6.53, 0.55, 47.34], [-5.04, 5.15, 46.96], [-6.0, 2.95, 46.95], [-3.67, 3.26, 46.2], [0.49, 4.49, 46.19], [-3.14, 5.67, 45.81], [-6.82, 0.33, 44.99], [-5.75, 4.67, 44.73], [-0.26, 5.36, 44.21], [0.66, 3.04, 43.76], [-3.13, 4.09, 43.37], [-4.43, 6.04, 42.96], [-5.14, 3.66, 42.58], [0.9, 4.76, 42.13], [-6.92, 2.03, 41.61], [-5.86, 6.37, 41.35], [-4.41, 4.45, 40.53], [0.15, 5.63, 40.15], [-5.93, 0.0, 40.14], [-6.67, 3.74, 39.39], [-2.51, 4.97, 39.38], [-6.14, 6.15, 39.0], [-4.7, 4.24, 38.18], [-0.56, 5.15, 37.92], [-3.26, 5.84, 37.4], [-7.46, 0.09, 36.95], [-6.13, 4.57, 36.56], [-4.36, 3.09, 36.15], [0.05, 4.14, 35.77], [-7.22, 1.81, 35.32], [-4.8, 5.94, 34.8], [-5.79, 3.42, 34.54], [0.78, 4.93, 33.72], [0.22, 2.68, 33.34], [-3.81, 3.91, 33.33], [-6.6, 0.79, 32.58], [-5.51, 5.45, 32.56], [-6.07, 3.2, 32.18], [0.49, 4.72, 31.38], [-3.58, 5.65, 31.11], [-6.25, 6.28, 30.56], [-5.35, 3.99, 30.15], [-6.15, 1.57, 29.81], [0.87, 3.62, 29.32], [-3.01, 4.58, 29.02], [-5.2, 5.64, 28.31], [-4.65, 2.85, 28.11], [-0.66, 3.88, 27.84], [-7.48, 2.03, 27.05], [-6.07, 6.81, 26.46], [-5.13, 1.79, 25.8], [-3.04, 2.16, 53.33], [-1.55, 0.42, 52.84], [-5.35, 1.68, 52.52], [-1.73, 6.74, 51.79], [-7.86, 0.99, 51.65], [-2.29, 1.47, 50.97], [-4.48, 2.6, 50.51], [-5.28, 0.18, 50.25], [-1.39, 5.62, 49.75], [-2.14, 3.2, 49.38], [-1.19, 0.82, 48.88], [-3.92, 1.52, 48.42], [0.22, 2.47, 48.16], [-1.41, 3.97, 47.34], [-1.97, 1.72, 46.96], [-0.88, 6.38, 46.95], [1.45, 6.68, 46.2], [-4.63, 1.06, 46.19], [-0.07, 2.24, 45.81], [-1.7, 3.76, 44.99], [-2.68, 1.24, 44.73], [-5.38, 1.94, 44.21], [-2.41, 6.46, 43.76], [-0.06, 0.67, 43.37], [-1.36, 2.61, 42.96], [-2.07, 0.23, 42.58], [-4.22, 1.33, 42.13], [-1.8, 5.46, 41.61], [-2.79, 2.94, 41.35], [-1.34, 1.02, 40.53], [-4.97, 2.2, 40.15], [-0.81, 3.43, 40.14], [-3.6, 0.31, 39.39], [-7.63, 1.54, 39.38], [-3.07, 2.72, 39.0], [-1.62, 0.81, 38.18], [-5.68, 1.72, 37.92], [-0.19, 2.42, 37.4], [-2.34, 3.51, 36.95], [-3.06, 1.15, 36.56], [0.76, 6.52, 36.15], [-5.07, 0.71, 35.77], [-2.1, 5.24, 35.32], [-1.73, 2.51, 34.8], [-0.67, 6.85, 34.54], [-4.34, 1.5, 33.72], [-2.85, 6.1, 33.34], [-0.74, 0.48, 33.33], [-1.48, 4.22, 32.58], [-2.44, 2.02, 32.56], [-0.95, 6.63, 32.18], [-4.64, 1.29, 31.36], [-0.5, 2.2, 31.1], [-3.2, 2.91, 30.63], [-2.3, 0.54, 30.14], [-0.99, 5.04, 29.82], [-4.3, 0.17, 29.3], [0.04, 1.11, 29.01], [-2.08, 2.21, 28.51], [0.37, 6.23, 27.91], [-5.81, 0.5, 27.72], [-2.21, 5.57, 27.14], [-2.84, 3.32, 26.67], [-1.64, 1.47, 25.91]], "relaxed_positions_A": [[-4.1, 0.3, 7.15], [-2.05, 1.24, 7.23], [-4.09, 4.67, 8.21], [-4.1, 1.0, 9.19], [-2.05, 2.13, 9.42], [-2.05, 6.23, 10.91], [-2.05, 0.52, 11.16], [-4.1, 3.67, 12.13], [-2.05, 6.79, 13.11], [-2.05, 1.03, 13.45], [-2.05, 5.09, 14.73], [-4.1, 6.18, 15.07], [-4.1, 2.45, 16.04], [-2.05, 5.57, 17.02], [-4.1, 6.66, 17.36], [-2.05, 3.87, 18.63], [-4.1, 4.96, 18.98], [-4.1, 1.22, 19.95], [-2.04, 4.37, 20.92], [-4.09, 5.48, 21.22], [-2.05, 2.72, 22.62], [-4.09, 3.82, 22.84], [-4.07, 0.11, 23.78], [-2.01, 3.1, 24.93], [-4.22, 4.71, 25.02], [-0.0, 0.3, 7.15], [-6.15, 1.24, 7.23], [0.0, 4.67, 8.21], [-0.0, 1.0, 9.19], [-6.15, 2.13, 9.42], [-6.15, 6.23, 10.91], [-6.15, 0.52, 11.16], [0.0, 3.67, 12.13], [-6.14, 6.79, 13.11], [-6.14, 1.03, 13.45], [-6.14, 5.09, 14.73], [0.0, 6.18, 15.07], [0.0, 2.45, 16.04], [-6.14, 5.57, 17.02], [0.0, 6.66, 17.36], [-6.14, 3.87, 18.63], [0.0, 4.96, 18.98], [0.0, 1.22, 19.95], [-6.15, 4.36, 20.92], [0.0, 5.46, 21.24], [-6.13, 2.7, 22.56], [0.02, 3.8, 22.91], [-0.03, 0.09, 23.86], [-6.05, 3.19, 24.87], [0.06, 4.42, 25.16], [-6.15, 5.55, 53.42], [-4.66, 3.8, 52.93], [-0.27, 5.06, 52.61], [-6.89, 3.27, 51.88], [-2.78, 4.37, 51.73], [-5.4, 4.86, 51.06], [0.6, 5.98, 50.59], [-0.2, 3.57, 50.33], [-6.54, 2.15, 49.83], [-5.25, 6.58, 49.46], [-4.3, 4.21, 48.97], [1.17, 4.9, 48.51], [-2.89, 5.85, 48.25], [-6.57, 0.5, 47.43], [-5.08, 5.1, 47.05], [-6.04, 2.91, 47.04], [-3.71, 3.21, 46.28], [0.45, 4.45, 46.27], [-3.18, 5.62, 45.89], [-6.85, 0.28, 45.07], [-5.79, 4.62, 44.82], [-0.3, 5.32, 44.3], [0.62, 2.99, 43.84], [-3.17, 4.05, 43.46], [-4.47, 6.0, 43.04], [-5.18, 3.62, 42.67], [0.86, 4.71, 42.21], [-6.96, 1.98, 41.69], [-5.9, 6.32, 41.43], [-4.45, 4.41, 40.62], [0.11, 5.58, 40.24], [-5.97, -0.04, 40.23], [-6.71, 3.69, 39.47], [-2.55, 4.93, 39.46], [-6.18, 6.1, 39.08], [-4.74, 4.19, 38.26], [-0.6, 5.1, 38.01], [-3.3, 5.8, 37.49], [-7.5, 0.04, 37.03], [-6.17, 4.53, 36.65], [-4.4, 3.05, 36.23], [0.01, 4.09, 35.85], [-7.26, 1.76, 35.4], [-4.84, 5.89, 34.88], [-5.83, 3.37, 34.62], [0.74, 4.89, 33.81], [0.18, 2.63, 33.42], [-3.85, 3.87, 33.42], [-6.64, 0.74, 32.66], [-5.55, 5.41, 32.65], [-6.11, 3.15, 32.27], [0.46, 4.67, 31.47], [-3.61, 5.61, 31.19], [-6.28, 6.23, 30.64], [-5.37, 3.94, 30.24], [-6.14, 1.56, 29.87], [0.82, 3.56, 29.42], [-3.02, 4.54, 29.12], [-5.22, 5.68, 28.41], [-4.69, 2.86, 28.18], [-0.66, 3.85, 27.89], [-7.52, 2.02, 27.15], [-6.12, 6.8, 26.53], [-5.13, 1.8, 25.85], [-3.08, 2.12, 53.42], [-1.59, 0.37, 52.93], [-5.39, 1.64, 52.61], [-1.77, 6.69, 51.88], [-7.9, 0.95, 51.73], [-2.33, 1.43, 51.06], [-4.52, 2.55, 50.59], [-5.32, 0.14, 50.33], [-1.42, 5.57, 49.83], [-2.17, 3.15, 49.46], [-1.23, 0.78, 48.97], [-3.95, 1.47, 48.51], [0.18, 2.42, 48.25], [-1.45, 3.93, 47.43], [-2.01, 1.67, 47.05], [-0.92, 6.34, 47.04], [1.41, 6.64, 46.28], [-4.67, 1.02, 46.27], [-0.11, 2.19, 45.89], [-1.73, 3.71, 45.07], [-2.72, 1.2, 44.82], [-5.42, 1.89, 44.3], [-2.45, 6.42, 43.84], [-0.09, 0.62, 43.46], [-1.4, 2.57, 43.04], [-2.11, 0.19, 42.67], [-4.26, 1.28, 42.21], [-1.84, 5.41, 41.69], [-2.83, 2.9, 41.43], [-1.38, 0.98, 40.62], [-5.01, 2.15, 40.24], [-0.85, 3.39, 40.23], [-3.64, 0.26, 39.47], [-7.67, 1.5, 39.46], [-3.11, 2.67, 39.08], [-1.66, 0.76, 38.26], [-5.72, 1.67, 38.01], [-0.23, 2.37, 37.49], [-2.38, 3.47, 37.03], [-3.1, 1.1, 36.65], [0.72, 6.47, 36.23], [-5.11, 0.67, 35.85], [-2.14, 5.19, 35.4], [-1.76, 2.46, 34.88], [-0.71, 6.8, 34.62], [-4.38, 1.46, 33.81], [-2.89, 6.06, 33.42], [-0.78, 0.44, 33.42], [-1.52, 4.17, 32.66], [-2.48, 1.98, 32.65], [-0.99, 6.58, 32.27], [-4.67, 1.24, 31.46], [-0.54, 2.16, 31.19], [-3.23, 2.85, 30.7], [-2.31, 0.49, 30.22], [-1.0, 5.02, 29.89], [-4.33, 0.11, 29.39], [0.04, 1.1, 29.1], [-2.11, 2.2, 28.59], [0.33, 6.27, 27.98], [-5.81, 0.51, 27.78], [-2.29, 5.54, 27.24], [-2.9, 3.33, 26.75], [-1.62, 1.56, 25.99]], "largest_force_eV_per_A": 0.07}, "notes_on_the_results": {"warnings": ["Alone, the slab of Fe₃Al₂Si₃ has states deep in its gap, as a face that isn't fully reconstructed does. Its bare levels, the dipole and the work may therefore be far from a real surface's, and so may the line-up where the crystals hardly bond.", "The joined cell has next to no gap in r²SCAN, so the offsets depend on how the states there are filled.", "The joined cell has rearranged, moving an atom of Al in Fe₃Al₂Si₃ by 4.3 Å, and another search could end elsewhere.", "Alone, the slab of Fe₃Al₂Si₃ has rearranged, moving an atom of Al by 2.7 Å, much as in the joined cell. Its bare levels are that slab's, and the work is measured against it."]}, "run_times": ["structure search with the learned potential PET-MAD and D3 (178 atoms): 470 s on 16 vCPUs (AMD EPYC).", "r²SCAN+rVV10 potentials and edges of a bulk crystal in our DFT code, 2 runs (5 to 16 atoms): 4 to 7 s each on 16 vCPUs (AMD EPYC).", "HSE06 band edges of a bulk crystal in our DFT code, 2 runs (5 to 16 atoms): 9 s each on 16 vCPUs (AMD EPYC).", "r²SCAN+rVV10 relaxation of a slab in our DFT code, 3 runs (50 to 178 atoms): 85 to 452 s each on 16 vCPUs (AMD EPYC, Intel Xeon).", "r²SCAN+rVV10 single point of a slab in our DFT code, 3 runs (50 to 178 atoms): 91 to 446 s each on 16 vCPUs (AMD EPYC, Intel Xeon)."]}